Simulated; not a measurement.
{"formula": "Ba2CrN3", "space_group": "P-1", "property": "effective masses", "method": {"name": "r²SCAN without spin–orbit coupling or phonons, as the bare bands' conductivity masses, averaged over each edge's carriers at 300 K", "program": "The DFT code and BoltzTraP2 26.3.1"}, "notes": ["A carrier's mass is the harmonic mean over directions.", "The distance to the next band is the least at one k-point, among the states within 0.1 eV of the edge.", "Coordinates of k are in the reciprocal axes of the conventional cell."], "caution": "Some of these results are doubtful; see the notes after them.", "values": {"electron_mass_mₑ": 1.0, "electron_masses_by_direction_mₑ": {"at 15° from [1−1−1]": 0.77, "at 23° from [1−11]": 1.2, "at 22° from [11−1]": 1.3}, "electron_density_of_states_mass_mₑ": 1.6, "effective_density_of_conduction_states_at_300_K_per_cm3": 5.2e+19, "conduction_bottom_at": "near k = (0.06, −0.28, 0.2)", "distance_to_the_next_conduction_band_eV": 0.58, "hole_mass_mₑ": 5.9, "hole_masses_by_direction_mₑ": {"at 20° from the normal to the ab plane": 2.8, "at 28° from the normal to the bc plane": 10, "at 17° from b": 20}, "hole_density_of_states_mass_mₑ": 11, "effective_density_of_valence_states_at_300_K_per_cm3": 9.1e+20, "valence_top_at": "zone-boundary point k = (0.5, 0, 0.5)", "distance_to_the_next_valence_band_eV": 1.13}, "structure": {"cell": {"a": 5.988, "b": 6.256, "c": 7.027, "alpha": 72.79, "beta": 67.5, "gamma": 63.74}, "sites": [["Ba", "2i", 0.0834, 0.1829, 0.1681], ["Ba", "2i", 0.34, 0.5591, 0.3065], ["Cr", "2i", 0.3671, 0.056, 0.6759], ["N", "2i", 0.1422, 0.3383, 0.732], ["N", "2i", 0.3169, 0.9221, 0.4968], ["N", "2i", 0.4046, 0.8493, 0.8932]], "relaxed_in": "r²SCAN", "starting_structure": "a guess, made by putting other elements into another crystal's structure, and relaxing or resizing it with learned potentials"}, "ground_state": {"method": "r²SCAN", "program": "dft", "energy_above_hull_meV_per_atom": 0, "magnetic_order": "none"}, "notes_on_the_results": {"notes": ["The gap of these bands, 0.76 eV, is well under HSE06's with spin–orbit coupling, 1.66, but HSE06 can overstate the gaps of such compounds, so either may be the nearer.", "The remaining notes are on the crystal's structure and ground state.", "Learned potentials relaxed some other structures of this formula and put them higher, and DFT didn't calculate them, so one may still be lower.", "At its size, the gap in r²SCAN is typically 20 to 40% too narrow, by our tests, and can be under half the real one."], "on_the_method": {"known_error": "We have no test on bands as narrow as its holes', whose masses depend strongly on the functional, and whose real carriers often hop as small polarons."}}, "run_times": {"this_property": ["r²SCAN single point with band energies, 5 runs (12 atoms, 120 k-points): from 9 s (bands at 251 k-points) to 18 s (bands at 320 k-points) on 16 vCPUs (AMD EPYC), summing to 61 s.", "r²SCAN single point with band energies (12 atoms, 120 k-points, bands at 1 k-point): 14 s on 4 vCPUs (AMD EPYC).", "BoltzTraP2, band interpolation and Boltzmann transport (12 atoms, 3 bands, 642 irreducible k-points): 14 s on 4 vCPUs (AMD EPYC).", "Together these used 18 vCPU-minutes."]}}